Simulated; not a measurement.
{"property": "how strain changes a point defect's energies", "host": "4H-SiC", "formula": "SiC", "defect": "Ca on a site of Si", "symbol": "Ca_Si", "method": "Plane-wave PAW DFT, in a supercell of 400 sites with one k-point at Γ, Gaussian smearing of 0.01 eV and no symmetry, at 0 K and without vibrations, dispersion or spin–orbit coupling. Each charge starts from its own lowest site, structure and spin, which a search of many sites, rebonded shapes and random moves had found in r²SCAN and HSE06, without strain. HSE06 relaxed the atoms to 0.005 eV/Å without strain, and to 0.01 at each strain of the series. DD-r²SCAN and r²SCAN each moved the atoms again, without strain. Each method has its own lattice and elastic constants, and its cutoff's middle is 390 eV in HSE06, 450 eV in DD-r²SCAN and 450 eV in r²SCAN. DD-r²SCAN is a dielectric-dependent global hybrid on r²SCAN, whose 15.1% of exact exchange is the inverse of r²SCAN's optical permittivity. G₀W₀ gives only the slope of the host's gap, on r²SCAN's orbitals and lattice and among 6×6×2 k-points. Each relaxed cell was searched for lower electronic states, with an open shell's net spin held. A strained one starts from the unstrained structure and magnetic order, so another form may come lower under strain. Dipoles come from the stress less the perfect supercell's, averaged over the defect's own symmetry. Charged formation energies have Kumagai and Oba's correction, with r²SCAN's static permittivity and its slope in the strain. Their dipoles take the band edge's own slope, in place of the program's estimated offset.", "known_error": "Against measurements, and as a share of their mean size, HSE06 missed the volumes of 12 dopants in Si, Ge, GaAs and diamond by 20% on average, the pressure shifts of 16 levels in Si, Ge, GaAs and InP by 19%, and the traceless dipoles of 6 defects in Si and diamond by 26%, with every clear sign right. Most of those levels' shifts are largely the band's own. No other host was checked, and so no oxide or nitride.", "definitions": "Strain and stress are positive in tension. The conventional cell's a lies along x and its b in the plane of x and y, and tensors are listed as xx, yy, zz, yz, xz and xy. The elastic dipole is minus the formation energy's slope in the strain, with the atoms' chemical potentials fixed. The relaxation volume is that energy's slope in the pressure, where 1 Å³ is 6.24 meV/GPa. It's the crystal's change of volume at a fixed number of sites. An atom's listed neighbours are only its nearest, and may leave out bonds that are over about a tenth longer. A charged defect's values depend on where its electrons go, and have the Fermi level tied to the valence band's top unless they name the conduction band. Where a strain splits either edge, dipoles and slopes take its mean, while the series takes the highest valence state and the lowest conduction one. Under biaxial strain the crystal is a film on the named plane with a free face, and under uniaxial stress a bar along the named direction with free sides, both by linear elasticity. Slopes are for the printed orientation under each equivalent plane or direction. The series takes at each sign the one that lowers the energy most, as if the defect could turn. Each charge is oriented and turned by itself, so the difference of two charges' printed slopes needn't be a level's. The values hold only for the printed form and its copies under the host's symmetry. Any form on an unlike site or along an unlike bond (basal instead of along c, or the reverse) wasn't strained, though it can lie close in energy and have slopes of the other sign.", "notes": ["At the charge 0: Another spin lay close in the search, so the spin is uncertain.", "By the search it can also take the charge +1, at which it wasn't strained."], "host_crystal": {"space_group": "P6_3mc", "a_b_c_Å": {"HSE06": [3.073, 3.073, 10.056], "DD-r²SCAN": [3.069, 3.069, 10.048], "r²SCAN": [3.078, 3.078, 10.077]}, "volume_per_atom_Å3": {"HSE06": 10.28, "DD-r²SCAN": 10.25, "r²SCAN": 10.33}, "bulk_modulus_GPa": {"HSE06": 233, "DD-r²SCAN": 235, "r²SCAN": 227}, "elastic_constants_in_HSE06_GPa": {"C11": 528, "C12": 115, "C13": 58, "C33": 577, "C44": 171, "C66": 207}, "band_gap_eV": {"HSE06": 3.15, "DD-r²SCAN": 3.51, "r²SCAN": 2.61}, "gap_under_pressure_meV_per_GPa": {"HSE06": 2.4, "DD-r²SCAN": 3.0, "r²SCAN": 2.2, "G₀W₀": 4.4}, "dipole_to_add_per_unit_charge_for_the_conduction_band_in_HSE06_eV": [-2.6, -2.6, 6.7, 0.0, 0.0, 0.0]}, "states": [{"charge": 0, "net_spin_μB": 2, "structure_in_HSE06": {"point_group_within_0.04_Å": "m", "in_words": "One Ca has 4 C at 2.23 to 2.29 Å and 5 Si at 3.01 to 3.12 Å, and lies 0.19 Å from a site of Si, which in the perfect crystal has 4 neighbours at a mean 1.88 Å. The host's other largest moves are C by 0.44 Å, C by 0.44 Å and C by 0.36 Å. The largest moments, in μB, are 0.45 on C, 0.45 on C, 0.19 on Ca and 0.15 on C.", "nearest_atoms_Å": ["Ca 0.00 0.00 0.00", "C 0.00 -2.16 -0.54", "C -1.90 1.05 -0.57", "C 1.90 1.05 -0.57", "C 0.00 -0.05 2.29", "Si -1.60 0.88 -2.39", "Si 0.00 -1.91 -2.34", "Si 1.60 0.88 -2.39", "Si -1.57 2.69 0.21", "Si 1.57 2.69 0.21"]}, "Bader_charges_and_volumes_in_HSE06": "Ca +1.37 e and 10.9 Å³; the perfect host's C -2.87 e and 16.3 Å³; the perfect host's Si +2.87 e and 4.3 Å³", "elastic_dipole_eV": {"HSE06": [20.9, 20.9, 16.5, -0.7, 0.0, 0.0], "DD-r²SCAN": [21.1, 21.2, 16.9, -0.9, 0.0, 0.0], "r²SCAN": [20.6, 20.6, 16.0, 0.0, 0.0, 0.0]}, "relaxation_volume_Å3": {"HSE06": 13.4, "DD-r²SCAN": 13.5, "r²SCAN": 13.4}, "slopes_of_the_formation_energy": {"meV_per_%_of_biaxial_strain": {"(0 0 1)": {"HSE06": -385, "DD-r²SCAN": -393, "r²SCAN": -384}}, "meV_per_%_of_strain_under_uniaxial_stress": {"[1 0 0], [1 1 0], [0 1 0]": {"HSE06": -152, "DD-r²SCAN": -157, "r²SCAN": -154}}}}, {"charge": -1, "net_spin_μB": 1, "structure_in_HSE06": {"point_group_within_0.04_Å": "m", "in_words": "One Ca has 4 C at 2.23 to 2.28 Å and 7 Si at 3.02 to 3.12 Å, and lies 0.16 Å from a site of Si, which in the perfect crystal has 4 neighbours at a mean 1.88 Å. The host's other largest moves are C by 0.49 Å, C by 0.35 Å and C by 0.35 Å. The largest moments, in μB, are 0.49 on C.", "nearest_atoms_Å": ["Ca 0.00 0.00 0.00", "C -1.82 1.15 -0.60", "C 0.00 -2.14 -0.64", "C 1.82 1.15 -0.60", "C 0.00 0.09 2.28", "Si 0.00 -1.75 -2.46", "Si -1.60 1.02 -2.38", "Si 1.60 1.02 -2.38", "Si -1.59 -2.63 0.15", "Si 1.59 -2.63 0.15", "Si -3.12 0.13 0.12", "Si 3.12 0.13 0.12"]}, "Bader_charges_and_volumes_in_HSE06": "Ca +1.36 e and 10.8 Å³", "elastic_dipole_eV": {"HSE06": [21.0, 20.6, 19.4, 1.3, 0.0, 0.0], "DD-r²SCAN": [21.3, 20.9, 19.6, 1.4, 0.0, 0.0], "r²SCAN": [20.5, 20.2, 18.8, 1.2, 0.0, 0.0]}, "relaxation_volume_Å3": {"HSE06": 14.0, "DD-r²SCAN": 14.1, "r²SCAN": 14.0}, "relaxation_volume_with_the_Fermi_level_at_the_conduction_band_Å3": {"HSE06": 13.6, "DD-r²SCAN": 13.6, "r²SCAN": 13.6}, "slopes_of_the_formation_energy": {"meV_per_%_of_biaxial_strain": {"(0 0 1)": {"HSE06": -377, "DD-r²SCAN": -387, "r²SCAN": -373}}, "meV_per_%_of_strain_under_uniaxial_stress": {"[1 0 0]": {"HSE06": -152, "DD-r²SCAN": -157, "r²SCAN": -151}, "[1 1 0], [0 1 0]": {"HSE06": -148, "DD-r²SCAN": -153, "r²SCAN": -148}}}}, {"charge": -2, "net_spin_μB": 0, "structure_in_HSE06": {"point_group_within_0.1_Å": "3m", "in_words": "One Ca has 4 C at 2.23 to 2.27 Å and 9 Si at 3.06 to 3.12 Å, and lies on a site of Si, which in the perfect crystal has 4 neighbours at a mean 1.88 Å. The host's other largest moves are C by 0.38 Å, C by 0.38 Å, C by 0.38 Å and C by 0.31 Å.", "nearest_atoms_Å": ["Ca 0.00 0.00 0.00", "C -1.85 1.07 -0.67", "C 0.00 -2.13 -0.67", "C 1.85 1.07 -0.67", "C 0.00 0.00 2.27", "Si -1.59 0.92 -2.44", "Si 0.00 -1.84 -2.44", "Si 1.59 0.92 -2.44", "Si -3.12 0.03 0.06", "Si -1.53 -2.71 0.06", "Si -1.58 2.68 0.06", "Si 3.12 0.03 0.06", "Si 1.53 -2.71 0.06", "Si 1.58 2.68 0.06"]}, "Bader_charges_and_volumes_in_HSE06": "Ca +1.36 e and 10.7 Å³", "elastic_dipole_eV": {"HSE06": [21.4, 21.4, 22.7, 0.0, 0.0, 0.0], "DD-r²SCAN": [21.8, 21.8, 23.0, 0.0, 0.0, 0.0], "r²SCAN": [20.7, 20.7, 22.2, 0.0, 0.0, 0.0]}, "relaxation_volume_Å3": {"HSE06": 15.0, "DD-r²SCAN": 15.1, "r²SCAN": 15.0}, "relaxation_volume_with_the_Fermi_level_at_the_conduction_band_Å3": {"HSE06": 14.3, "DD-r²SCAN": 14.2, "r²SCAN": 14.3}, "slopes_of_the_formation_energy": {"meV_per_%_of_biaxial_strain": {"(0 0 1)": {"HSE06": -382, "DD-r²SCAN": -394, "r²SCAN": -374}}, "meV_per_%_of_strain_under_uniaxial_stress": {"[1 0 0], [1 1 0], [0 1 0]": {"HSE06": -151, "DD-r²SCAN": -157, "r²SCAN": -150}}}}], "levels": [{"transition": "(0/-1)", "above_the_valence_band_eV": {"HSE06": 1.11, "DD-r²SCAN": 1.28, "r²SCAN": 0.85}, "growth_of_its_distance_from_the_valence_band_meV_per_GPa": {"HSE06": 4, "DD-r²SCAN": 4, "r²SCAN": 3}, "growth_of_its_distance_from_the_conduction_band_meV_per_GPa": {"HSE06": -1, "DD-r²SCAN": -1, "r²SCAN": -1}}, {"transition": "(-1/-2)", "above_the_valence_band_eV": {"HSE06": 1.58, "DD-r²SCAN": 1.77, "r²SCAN": 1.28}, "growth_of_its_distance_from_the_valence_band_meV_per_GPa": {"HSE06": 6, "DD-r²SCAN": 7, "r²SCAN": 6}, "growth_of_its_distance_from_the_conduction_band_meV_per_GPa": {"HSE06": -4, "DD-r²SCAN": -4, "r²SCAN": -4}}], "agreement_of_the_methods": "Each of the defect's volumes and slopes has 3 methods. Of the 14 that aren't close to zero, they agree on every sign, and their range is a median 3% of the largest size. They agree on the order of the charges' volumes.", "series_in_HSE06": {"hydrostatic_pressure": {"volume_change_%": [-1.5, 0.0, 1.5], "pressure_GPa": [3.6, 0.0, -3.38], "band_gap_eV": [3.154, 3.146, 3.137], "charge_0": {"change_in_formation_energy_meV": [294, 0, -290], "mean_distance_from_Ca_to_its_4_nearest_C_Å": [2.238, 2.251, 2.264]}, "charge_-1": {"change_in_formation_energy_meV": [307, 0, -303], "mean_distance_from_Ca_to_its_4_nearest_C_Å": [2.232, 2.245, 2.258]}, "charge_-2": {"change_in_formation_energy_meV": [330, 0, -325], "mean_distance_from_Ca_to_its_4_nearest_C_Å": [2.233, 2.245, 2.257]}, "(0/-1)_above_the_valence_band_eV": [1.122, 1.109, 1.095], "(-1/-2)_above_the_valence_band_eV": [1.601, 1.578, 1.556]}, "biaxial_strain_on_(0 0 1)": {"strain_%": [-2.0, -1.0, 0.0, 1.0, 2.0], "stress_GPa": [-13.71, -6.58, 0.0, 6.06, 11.62], "volume_change_per_unit_strain": 1.8, "band_gap_eV": [2.986, 3.073, 3.146, 3.145, 3.042], "rise_of_the_valence_top_beyond_its_mean_slope_meV": [14, 3, 0, 62, 158], "charge_0": {"change_in_formation_energy_meV": [752, 382, 0, -388, -780], "mean_distance_from_Ca_to_its_4_nearest_C_Å": [2.217, 2.234, 2.251, 2.269, 2.287]}, "charge_-1": {"change_in_formation_energy_meV": [717, 368, 0, -443, -924], "mean_distance_from_Ca_to_its_4_nearest_C_Å": [2.211, 2.228, 2.245, 2.262, 2.281]}, "charge_-2": {"change_in_formation_energy_meV": [707, 368, 0, -510, -1094], "mean_distance_from_Ca_to_its_4_nearest_C_Å": [2.212, 2.228, 2.245, 2.262, 2.28]}, "(0/-1)_above_the_valence_band_eV": [1.074, 1.096, 1.109, 1.054, 0.965], "(-1/-2)_above_the_valence_band_eV": [1.568, 1.578, 1.578, 1.511, 1.408]}, "uniaxial_stress_along_[1 0 0]_unless_another_is_named": {"strain_%": [-1.0, 0.0, 1.0], "stress_GPa": [-5.12, 0.0, 4.87], "volume_change_per_unit_strain": 0.71, "band_gap_eV": [3.04, 3.146, 3.068], "rise_of_the_valence_top_beyond_its_mean_slope_meV": [55, 0, 50], "charge_0": {"change_in_formation_energy_meV": [144, 0, -160], "mean_distance_from_Ca_to_its_4_nearest_C_Å": [2.244, 2.251, 2.259]}, "charge_-1": {"direction": ["[1 1 0]", null, "[1 0 0]"], "change_in_formation_energy_meV": [85, 0, -207], "mean_distance_from_Ca_to_its_4_nearest_C_Å": [2.238, 2.245, 2.251]}, "charge_-2": {"change_in_formation_energy_meV": [35, 0, -255], "mean_distance_from_Ca_to_its_4_nearest_C_Å": [2.238, 2.245, 2.252]}, "(0/-1)_above_the_valence_band_eV": [1.049, 1.109, 1.061], "(-1/-2)_above_the_valence_band_eV": [1.528, 1.578, 1.53]}}, "run_times": ["HSE06 relaxation and search for lower states of the perfect supercell, in the DFT code (400 atoms): 36 s on one H200.", "HSE06 relaxation and search for lower states, in the DFT code, 3 runs (400 atoms): 714 to 3,672 s each on 16 vCPUs (AMD EPYC, Intel Xeon).", "HSE06 relaxations and searches for lower states under strain of the perfect supercell, in the DFT code, 3 runs (400 atoms): 63 to 113 s each on one H200.", "HSE06 relaxations and searches for lower states under strain, in the DFT code, 3 runs (400 atoms): 6,961 to 11,457 s each on 16 vCPUs (AMD EPYC, Intel Xeon).", "HSE06 relaxations and searches for lower states under strain of the perfect supercell, in the DFT code (400 atoms): 61 s on one H100.", "DD-r²SCAN relaxation and search for lower states of the perfect supercell, in the DFT code (400 atoms): 45 s on one H100.", "DD-r²SCAN relaxation and search for lower states, in the DFT code, 3 runs (400 atoms): 45 to 53 s each on one H100.", "r²SCAN relaxation and search for lower states of the perfect supercell, in the DFT code (400 atoms): 122 s on 16 vCPUs (AMD EPYC).", "r²SCAN relaxation and search for lower states, in the DFT code, 3 runs (400 atoms): 88 to 345 s each on 16 vCPUs (AMD EPYC)."]}